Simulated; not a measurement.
{"property": "binding of a point defect to a dislocation", "host": "Au", "host_structure": "fcc", "dislocation": "1/2⟨110⟩ edge dislocation", "burgers_vector": "1/2⟨110⟩, 2.89 Å long", "line": "⟨112⟩", "glide_plane": "{111}", "defect": "S in place of Au", "series": ["Substitutes for Au, and its vacancy, at the 1/2⟨110⟩ edge dislocation in Au, by defect", "S in place of Au at the dislocations of Au, by dislocation", "Substitutional S at the 1/2⟨110⟩ edge dislocation in fcc elements, by host"], "definition": "The defect's energy in the perfect crystal less that at its best place found at the core, each over the same cell without it, so that a positive value means attraction. The defect is defined by the atoms added and removed, and may take any shape.", "cell": "A periodic cell of 744 atoms, 10.0 Å long along the line, has two straight dislocations of opposite sign. Each lies 26 Å from the nearest other, and the cell was strained to cancel its mean normal stresses across the line, which leaves shear stresses of up to 0.5 GPa. Like dislocations repeat every 45 Å on a glide plane, which makes a split or spread core narrower than a lone one. One dislocation takes the defect.", "method": "Plane-wave PAW DFT in our DFT code, at 0 K, with no vibrations or spin–orbit coupling. Every run has a cutoff of 330 eV (the middle of its fade, and below the program's default for many elements), with our DFT code's larger frozen core for Au, and Gaussian smearing of 0.25 eV. PBEsol relaxed the structures, at its own lattice. The values in r²SCAN and RPBE are single points on those, scaled to each one's own volume. Each supercell's energy follows our DFT code's search for lower electronic states, magnetic ones included. The reference is a perfect supercell of 288 atoms with the same length along the line. Forces are under 0.02 eV/Å, with the atoms over 12 Å across the line from the defect held, on a 1×1×2 k-mesh that is shifted by a quarter step. Half-shifted meshes of 2×2×6 and 3×3×6 in the two cells, run from the same moments with no new search, change PBEsol's binding by +0.00 eV, which is added to each method's value. They also decide between places within 0.08 eV.", "search": "At the core the learned potential PET-MAD made 38 relaxations, from unlike sites and from random leaps. DFT relaxed 4 structures: the lowest of those and some sites picked for their strain or bonding. The perfect crystal was searched likewise, with 2 in DFT.", "known_errors": "This kind of calculation narrowly missed its check against measurements. r²SCAN gave 9 of 13 bindings within a factor of 1.5 (median error 18%), while H in Al, N in Fe, O in Ta and Ag in Al were 36 to 70% too weak. Differences between like cases had 13 of 16 signs right, but a median error of 53%, where 50% was allowed. That covers only the hosts Al, Fe, Ni, Cu, Ag, Ta and W. In a test with embedded-atom potentials, this cell bound a vacancy 16% more strongly in Al and 26% more strongly in Cu than a cell over twice as wide. In 5 DFT repeats, a line at least half as long again changed the binding by 0.015 eV (3%) on average. In 11 random cases, a search twice as wide and from another seed changed none by over 0.03 eV (3%). On nine bindings in Al, Cu, Mo and W, eight of them in smaller cells, r²SCAN in VASP differed by 0.012 eV (2%) on average, and by at most 0.035 eV (9%). On 27 in Al, Nb and Ta it differed by 0.029 eV (4%) on average, and most for Fe, whose moments differed too: by 0.12 eV (14%) in Ta, and by 0.23 eV in Nb, where our DFT code found no binding. In 58 tests of r²SCAN, PBEsol and RPBE on small cells, these settings gave forces within 0.5% of those at 600 eV with the default cores.", "binding_energy_eV": {"PBEsol": 0.34, "r²SCAN": 0.52, "RPBE": 0.46}, "agreement": "All find attraction. They span 0.18 eV, or 41% of their mean size.", "by_place": {"about": "PBEsol's binding at each unlike place that it relaxed, on the relaxations' mesh, plus the finer meshes' change of the best place's binding. So the other rows can be 0.1 eV off.", "columns": ["x from the core's middle (Å)", "y", "the clean site's volume (% over the crystal's)", "nearest atoms", "binding (eV)"], "rows": [[-4.6, 2.2, 5.3, "4 Au at 2.43–2.97 Å", 0.34], [-3.9, -0.3, -1.4, "7 Au at 2.46–3.00 Å", 0.32], [-5.3, -0.3, -1.3, "7 Au at 2.46–3.01 Å", 0.32], [15.2, 0.2, 0.0, "9 Au at 2.51–3.07 Å", 0.05, "between the dislocations"]]}, "structures_in_PBEsol": {"about": "Of the main states. Atoms are given in Å from the guest, with z along the line, and at the core y normal to {111}. The crystal's nearest neighbours are 2.89 Å apart. A Löwdin charge depends on its basis, and suits only a comparison of the two places.", "clean_core": {"atoms_unlike_the_crystal's_by_common_neighbour_analysis_in_5.00_ang_of_line": {"hcp": 10, "other": 9}}, "at_the_core": {"ang_from_the_core's_middle": 5.1, "side": "away from the extra half-plane (stretched)", "clean_site's_Voronoi_volume_percent_over_the_crystal's": 5.3, "nearest_atoms": "4 Au at 2.43–2.97 Å", "ang_off_its_site": 0.69, "host_atoms_that_moved_over_0.3_bonds": 0, "Lowdin_charge_e": -0.52, "moment_added_to_the_cell_muB": 0.0, "atoms": ["S 0.00 0.00 0.00", "Au 1.65 1.52 0.94", "Au -0.10 1.53 -1.90", "Au -1.71 1.58 0.82", "Au 1.57 -0.71 -2.42", "Au -1.74 -0.65 2.56", "Au 0.39 -2.96 -1.21", "Au -1.85 -0.67 -2.59", "Au 3.17 -0.73 0.19", "Au 1.60 -0.71 2.77", "Au -3.32 -0.60 -0.05", "Au -0.96 -2.99 1.32", "Au -0.05 1.54 3.32", "Au 1.78 -3.03 1.20", "Au 3.07 1.54 -1.64", "Au -2.35 -3.01 -1.08", "Au -3.16 1.68 -1.76", "Au 0.00 3.78 1.55", "Au 1.49 3.74 -0.92", "Au -1.51 3.84 -0.96"]}, "in_the_perfect_crystal": {"nearest_atoms": "9 Au at 2.55–3.01 Å", "ang_off_its_site": 0.48, "host_atoms_that_moved_over_0.3_bonds": 0, "Lowdin_charge_e": -0.53, "moment_added_to_the_cell_muB": 0.0, "atoms": ["S 0.00 0.00 0.00", "Au -1.41 0.19 2.12", "Au 0.09 -2.25 1.23", "Au 1.57 0.19 2.08", "Au -2.81 0.17 -0.45", "Au -1.36 -2.18 -1.28", "Au -1.36 2.54 0.39", "Au 1.54 -2.18 -1.28", "Au 1.52 2.53 0.38", "Au 2.97 0.17 -0.45", "Au -1.34 0.17 -2.92", "Au 0.08 2.51 -2.10", "Au 1.51 0.17 -2.92", "Au -2.82 -2.20 1.23", "Au 0.08 2.54 2.90", "Au 2.98 -2.19 1.22", "Au -2.80 2.52 -2.11"]}}, "run_times": ["PBEsol relaxation of the host alone in the dipole's cell, with a search for lower electronic states, in our DFT code (744 atoms): 308 s on one H100.", "a search of a defect's sites and shapes, with the learned potential PET-MAD, 2 runs (288 to 744 atoms): 136 to 286 s each on 16 vCPUs (AMD EPYC 9755).", "PBEsol relaxation of the defect in the dipole's cell, with a search for lower electronic states, in our DFT code, 4 runs (744 atoms): 233 to 255 s each on one H100.", "PBEsol single point of the host alone in the dipole's cell, on a finer mesh, in our DFT code (744 atoms): 249 s on one H100.", "PBEsol single point of the defect in the dipole's cell, on a finer mesh, in our DFT code, 3 runs (744 atoms): 149 to 261 s each on one H100.", "r²SCAN single point of the defect in the dipole's cell, with a search for lower electronic states, in our DFT code (744 atoms): 331 s on one H100.", "r²SCAN single point of the host alone in the dipole's cell, with a search for lower electronic states, in our DFT code (744 atoms): 338 s on one H100.", "RPBE single point of the defect in the dipole's cell, with a search for lower electronic states, in our DFT code (744 atoms): 228 s on one H100.", "RPBE single point of the host alone in the dipole's cell, with a search for lower electronic states, in our DFT code (744 atoms): 200 s on one H100.", "PBEsol relaxation of the host alone in the perfect supercell, with a search for lower electronic states, in our DFT code (288 atoms): 30 s on one H100.", "PBEsol relaxation of the defect in the perfect supercell, with a search for lower electronic states, in our DFT code, 2 runs (288 atoms): 36 to 39 s each on one H100.", "PBEsol single point of the host alone in the perfect supercell, on a finer mesh, in our DFT code (288 atoms): 30 s on one H100.", "PBEsol single point of the defect in the perfect supercell, on a finer mesh, in our DFT code (288 atoms): 31 s on one H100.", "r²SCAN single point of the defect in the perfect supercell, with a search for lower electronic states, in our DFT code (288 atoms): 42 s on one H100.", "r²SCAN single point of the host alone in the perfect supercell, with a search for lower electronic states, in our DFT code (288 atoms): 42 s on one H100.", "RPBE single point of the defect in the perfect supercell, with a search for lower electronic states, in our DFT code (288 atoms): 28 s on one H100.", "RPBE single point of the host alone in the perfect supercell, with a search for lower electronic states, in our DFT code (288 atoms): 31 s on one H100."]}